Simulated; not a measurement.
{"formula": "La3AuGeS7", "space_group": "P6_3", "property": "band gap", "method": {"name": "HSE06, without phonons or spin–orbit coupling, but for the values that name the coupling", "program": "dft", "known_error": "In our tests on 150 semiconductors to which it gave 1 to 4 eV, HSE06 missed the measured gap by 0.3 eV on average, and was up to about 1 eV too narrow in ionic ones."}, "notes": ["HSE06's band edges were sought on its k-mesh, at points where the ground state's bands lie at or near their edges, and where its own levels pointed to a narrower gap. So a place that symmetry doesn't fix is usually taken from those bands, and is only rough.", "The change that spin–orbit coupling makes to the gap is from HSE06 made self-consistent with it.", "Coordinates of k are in the reciprocal axes of the conventional cell."], "values": {"band_gap_eV": 2.67, "gap_type": "indirect", "valence_top_at": "near k = (0, 0, 0.32)", "conduction_bottom_at": "K", "least_direct_gap_eV": 2.76, "least_direct_gap_at": "K", "band_gap_with_spin_orbit_eV": 2.62, "gap_type_with_spin_orbit": "indirect, but nearly direct", "least_direct_gap_with_spin_orbit_eV": 2.63}, "structure": {"cell": {"a": 10.455, "c": 5.931}, "sites": [["La", "6c", 0.1245, 0.358, 0], ["Au", "2a", 0, 0, 0.4753], ["Ge", "2b", "1/3", "2/3", 0.5855], ["S", "2b", "1/3", "2/3", 0.2163], ["S", "6c", 0.0913, 0.2642, 0.486], ["S", "6c", 0.1104, 0.5874, 0.7353]], "relaxed_in": "r²SCAN", "starting_structure": "a guess, made by putting other elements into another crystal's structure, and relaxing or resizing it with learned potentials"}, "ground_state": {"method": "r²SCAN", "program": "dft", "energy_above_hull_meV_per_atom": 0, "band_gap_eV": 2.14, "band_gap_with_spin_orbit_eV": 2.01, "magnetic_order": "none"}, "run_times": {"this_property": ["HSE06 single point with band energies (24 atoms, 36 k-points, bands at 4 k-points): 1.8 min on 32 vCPUs (AMD EPYC).", "HSE06 single point with band energies (24 atoms, 12 k-points, bands at 2 k-points): 77 s on 16 vCPUs (AMD EPYC).", "HSE06+SOC single point with band energies (24 atoms, 12 k-points, bands at 2 k-points): 11 min on 16 vCPUs (AMD EPYC).", "Together these used 4.4 vCPU-hours."]}}